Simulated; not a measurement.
{"series": "Adsorption of the compounds M(NMe2)4 on Si(100)-(2×1), with one H on each dimer atom", "what_changes": "the central atom M", "about": "These values are gathered from the members' own records, and the series may have further members that aren't given here. A pair of members is compared in the methods that have both. The methods disagree on it if two put it in opposite orders, each by more than any stated margin, and it's otherwise too close to tell if one is within that margin. Signs are counted likewise. A percentage is null where the mean size is within the margin. Agreement between methods doesn't show that they're right.", "quantities": [{"quantity": "adsorption energy, in eV", "methods_and_checks": ["Plane-wave PAW DFT, with one adsorbate in a periodic slab's cell. A learned potential proposed the poses, r²SCAN+rVV10 relaxed the best, and the other functionals took its lowest structure, which they relaxed again on metals and left as it was elsewhere, so another form may be lower in them. Each value is for the lowest structure found in which the adsorbate stays whole, counted from the clean slab and the free adsorbate, and is negative for binding. A member that reacted in every start, or in effect in its lowest structure, is missing. Reactions weren't searched for and no barrier was calculated, so a member with no remark on a lower product may be only metastable too. Members can also differ in their cell, as each one's coverage shows, and unlike surfaces in their slab's thickness and in how fully they're ended."], "members": [{"member": "Ti(NMe2)4", "note": "0.8 per nm²; no bond to the surface; its class is unchecked against measurements", "r²SCAN+rVV10": -0.63, "rev-vdW-DF2": -0.6, "RPBE-D3": -0.61, "HSE06-D3": -0.76, "ωB97M-V": -0.76}, {"member": "Zr(NMe2)4", "note": "0.8 per nm²; no bond to the surface; its class is unchecked against measurements", "r²SCAN+rVV10": -0.67, "rev-vdW-DF2": -0.64, "RPBE-D3": -0.64, "HSE06-D3": -0.82, "ωB97M-V": -0.81}, {"member": "Mo(NMe2)4", "note": "0.8 per nm²; no bond to the surface; its class is unchecked against measurements; its own record has a doubt", "r²SCAN+rVV10": -0.71, "rev-vdW-DF2": -0.7, "RPBE-D3": -0.69, "HSE06-D3": -0.85}, {"member": "Sn(NMe2)4", "note": "0.8 per nm²; no bond to the surface; the search also met a lower product of a reaction, at -1.19 eV in r²SCAN+rVV10; its class is unchecked against measurements", "r²SCAN+rVV10": -0.64, "rev-vdW-DF2": -0.6, "RPBE-D3": -0.57, "HSE06-D3": -0.8, "ωB97M-V": -0.8}], "agreement": {"margin": 0.05, "all methods": {"on_each_member's_sign": {"agree": 4, "disagree": 0}, "on_each_pair's_order": {"agree": 1, "disagree": 0, "too_close_to_tell": 5}}, "rev-vdW-DF2 against r²SCAN+rVV10": {"on_each_member's_sign": {"agree": 4, "disagree": 0}, "on_each_pair's_order": {"agree": 2, "disagree": 0, "too_close_to_tell": 4}, "mean_difference": 0.0275, "mean_absolute_difference_as_percent_of_the_mean_size": 4.2, "mean_absolute_difference_in_changes_between_members_as_percent_of_their_mean_size": null}, "RPBE-D3 against r²SCAN+rVV10": {"on_each_member's_sign": {"agree": 4, "disagree": 0}, "on_each_pair's_order": {"agree": 2, "disagree": 0, "too_close_to_tell": 4}, "mean_difference": 0.035, "mean_absolute_difference_as_percent_of_the_mean_size": 5.3, "mean_absolute_difference_in_changes_between_members_as_percent_of_their_mean_size": null}, "HSE06-D3 against r²SCAN+rVV10": {"on_each_member's_sign": {"agree": 4, "disagree": 0}, "on_each_pair's_order": {"agree": 1, "disagree": 0, "too_close_to_tell": 5}, "mean_difference": -0.145, "mean_absolute_difference_as_percent_of_the_mean_size": 21.9, "mean_absolute_difference_in_changes_between_members_as_percent_of_their_mean_size": null}, "ωB97M-V against r²SCAN+rVV10": {"on_each_member's_sign": {"agree": 3, "disagree": 0}, "on_each_pair's_order": {"agree": 0, "disagree": 0, "too_close_to_tell": 3}, "mean_difference": -0.143, "mean_absolute_difference_as_percent_of_the_mean_size": 22.2, "mean_absolute_difference_in_changes_between_members_as_percent_of_their_mean_size": null}}}]}